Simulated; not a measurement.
{"series": "Pairs of Hf on a site of Al with a defect on a site of O in α-Al2O3, at the charge 0", "what_changes": "the partner", "about": "These values are gathered from the members' own records, and the series may have further members that aren't given here. A pair of members is compared in the methods that have both. The methods disagree on it if two put it in opposite orders, each by more than any stated margin, and it's otherwise too close to tell if one is within that margin. Signs are counted likewise. A percentage is null where the mean size is within the margin. Agreement between methods doesn't show that they're right.", "quantities": [{"quantity": "the relaxation volume, in Å³", "methods_and_checks": ["Plane-wave PAW DFT, from supercells' stresses, with each method on its own lattice. Against measurements, and as a share of their mean size, HSE06 missed the volumes of 12 dopants in Si, Ge, GaAs and diamond by 20% on average, the pressure shifts of 16 levels in Si, Ge, GaAs and InP by 19%, and the traceless dipoles of 6 defects in Si and diamond by 26%, with every clear sign right. Most of those levels' shifts are largely the band's own. No other host was checked, and so no oxide or nitride."], "members": [{"member": "C on a site of O", "HSE06": 15.4, "DD-r²SCAN": 15.4, "r²SCAN": 15.3}, {"member": "F on a site of O", "HSE06": 18.2, "DD-r²SCAN": 17.7, "r²SCAN": 18.0}, {"member": "N on a site of O", "HSE06": 12.3, "DD-r²SCAN": 12.3, "r²SCAN": 12.3}, {"member": "a vacancy of O", "HSE06": 7.6, "DD-r²SCAN": 7.6, "r²SCAN": 7.5}], "agreement": {"margin": 0.7, "all methods": {"on_each_member's_sign": {"agree": 4, "disagree": 0}, "on_each_pair's_order": {"agree": 6, "disagree": 0}}, "DD-r²SCAN against HSE06": {"on_each_member's_sign": {"agree": 4, "disagree": 0}, "on_each_pair's_order": {"agree": 6, "disagree": 0}, "mean_difference": -0.125, "mean_absolute_difference_as_percent_of_the_mean_size": 0.9, "mean_absolute_difference_in_changes_between_members_as_percent_of_their_mean_size": 4.3}, "r²SCAN against HSE06": {"on_each_member's_sign": {"agree": 4, "disagree": 0}, "on_each_pair's_order": {"agree": 6, "disagree": 0}, "mean_difference": -0.1, "mean_absolute_difference_as_percent_of_the_mean_size": 0.7, "mean_absolute_difference_in_changes_between_members_as_percent_of_their_mean_size": 1.7}}}]}